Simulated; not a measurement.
{"material": "I4/mcm BaTe₂(112) on Fm-3m SrTe(100)", "family": "junctions of semiconductors and insulators", "design": {"substrate": "SrTe", "film": "BaTe2", "fit": 1}, "method": "One abrupt interface between two stoichiometric slabs in vacuum, at 0 K, with the film strained to the substrate. Indices are on the axes of each space group's standard setting. Each crystal was relaxed beforehand in r²SCAN+rVV10 in VASP. The learned potential PET-MAD ranked its faces and endings, and with D3 chose the arrangement, and but for magnetic metals and some other magnets set the film's thinning and inner displacements and each slab's far face, which DFT holds as they are. r²SCAN+rVV10 in our DFT code (PAW, 480 eV, dipole correction) relaxed up to 6 Å on each side of the interface, and the same atoms of each slab alone, for up to three pairs of endings. The values are those of the pair with the highest work of separation less the cost of its two cuts, which is the potential's less what the bare slabs gain in DFT. Band edges are those of the unstrained bulk crystals in HSE06, plus any spin–orbit shift from r²SCAN in VASP, lined up by the atoms' potentials in each slab's middle, and followed to the interface along any field there.", "check_against_measurements": {"summary": "The valence offsets were compared with published measurements on 103 pairs, whatever face was measured, and the conduction offsets on 40, many of them derived from measured gaps. They were 0.91 and 0.93 eV off (root mean square). Half of the valence offsets were within 0.38 eV, but 19 missed by over 1 eV, and the worst by 3.9 eV. Sorted afterwards, those with a face that is said to be made neutral by a partly filled plane, or with a warning of a field, did no better than predicting no change, and those with a gap of over 6 eV were about 1.2 eV off. The work and the dipole are unchecked. About a fifth of the library was added after this comparison: most of its magnets, ordered alloys and semimetals, every crystal of over 24 atoms, and those with Pr, Nd or a noble gas.", "properties": {"valence offset": {"bar": "missed, with a mean error in a change of 0.92 eV, against a bar of 0.35 and 1.76 for predicting no change", "least_change_taken_as_resolved": "0.95 eV"}, "conduction offset": {"bar": "missed, with a mean error in a change of 0.70 eV, against a bar of 0.35 and 1.42 for predicting no change", "least_change_taken_as_resolved": "0.95 eV"}}}, "known_limit": "Our DFT code often warns that a k-mesh, which is shifted off Γ, lacks the crystal's symmetry. For 107 bulk crystals with that warning, the HSE06 gaps were within 0.1 eV of VASP's. Its effect on the slabs is untested.", "warnings": ["Nothing tests how far the two crystals would react in time, or whether this interface could be grown. Other faces, endings or oxygen contents can give very different values."], "substrate": {"formula": "SrTe", "space_group": "Fm-3m", "lattice_lengths_A": [6.679, 6.679, 6.679], "face": "(100)", "cells_in_the_ending": 1, "outer_planes_before_relaxing": "SrTe, SrTe at 3.3 Å", "on_the_relaxed_bare_face": "each element's outermost atom lies at a depth of 0.0 Å for Te and 0.1 Å for Sr", "hse06_gap_eV": 2.2, "r2scan_rvv10_gap_without_spin_orbit_coupling_eV": 2.1, "spin_orbit_coupling_included": true, "bare_ionisation_energy_eV": 4.61, "bare_electron_affinity_eV": 2.42}, "film": {"formula": "BaTe2", "space_group": "I4/mcm", "lattice_lengths_A": [7.206, 7.206, 8.941], "face": "(112)", "cells_in_the_ending": 1, "outer_planes_before_relaxing": "Te, Ba₂Te₂ at 0.9 Å, Te at 1.8 Å", "on_the_relaxed_bare_face": "each element's outermost atom lies at a depth of 0.0 Å for Te and 1.1 Å for Ba", "note": "The lattice lengths are the unstrained crystal's, and the bare levels the strained film's.", "hse06_gap_eV": 1.08, "r2scan_rvv10_gap_without_spin_orbit_coupling_eV": 0.75, "spin_orbit_coupling_included": true, "bare_ionisation_energy_eV": 4.05, "bare_electron_affinity_eV": 2.97}, "fit": "2 cells of BaTe₂(112) on 6 of SrTe(100), with [11-1] along [001], in 133.8 Å² and 156 atoms; the film is strained by −1.5% and −1.7% in the plane and +1.1% along its normal", "values": {"valence_offset_eV": 0.92, "conduction_offset_eV": -0.19, "work_of_separation_J_per_m2": 0.46, "shortest_distance_across_A": 3.18, "interface_dipole_eV": 0.36, "alignment": "straddling (type I), with the lower conduction edge in BaTe₂ and the higher valence edge in BaTe₂"}, "standard_errors": {}, "definitions": {"valence_offset_eV": "The film's valence edge less the substrate's.", "conduction_offset_eV": "The film's conduction edge less the substrate's.", "work_of_separation_J_per_m2": "The energy to part the interface into two relaxed slabs, with the film still strained.", "shortest_distance_across_A": "The shortest distance between an atom of the substrate and one of the film.", "interface_dipole_eV": "How far joining raises the film's levels against the substrate's, from where a common vacuum level puts them."}, "search": ["the learned potential PET-MAD, with D3's dispersion, relaxed 32 placings, and has a work of separation of 0.44 J/m² for this one", "SrTe ends, before relaxing and in one cell of its face, in SrTe, SrTe at 3.3 Å", "BaTe₂ ends, before relaxing and in one cell of its face, in Te, Ba₂Te₂ at 0.9 Å, Te at 1.8 Å"], "other_endings": [], "bonding": "shortest distance across 3.18 Å (Te–Te, the film's atom first); contacts within 1.17 times their covalent radii and 0.7 Å of both atoms' shortest: Te–Te 0.7 per nm² at 3.18 Å, Te–Sr 4.5 per nm² at 3.33–3.62 Å, Ba–Te 3.0 per nm² at 3.63–3.75 Å, Ba–Sr 1.5 per nm² at 4.26 Å", "structure": {"cell_A": [[4.723, 4.723, 0.0], [-14.169, 14.169, 0.0], [0.0, 0.0, 56.0]], "symbols": "Sr Te Sr Te Sr Te Sr Te Sr Te Sr Te Sr Te Sr Te Sr Te Sr Te Sr Te Sr Te Sr Te Sr Te Sr Te Sr Te Sr Te Sr Te Sr Te Sr Te Sr Te Sr Te Sr Te Sr Te Sr Te Sr Te Sr Te Sr Te Sr Te Sr Te Sr Te Sr Te Sr Te Sr Te Sr Te Sr Te Te Ba Ba Te Te Te Te Ba Ba Te Te Te Te Ba Ba Te Te Te Te Ba Ba Te Te Te Te Ba Ba Te Te Te Te Ba Ba Te Te Te Te Ba Ba Te Te Te Te Ba Ba Te Te Te Te Ba Ba Te Te Te Te Ba Ba Te Te Te Te Ba Ba Te Te Te Te Ba Ba Te Te Te Te Ba Ba Te Te Te Te Ba Ba Te Te Te", "substrate_atoms": 72, "positions_from_the_learned_potential_A": [[-7.08, 11.81, 7.29], [-9.44, 9.45, 7.16], [-9.44, 9.45, 10.5], [-7.08, 11.81, 10.55], [-7.08, 11.81, 13.85], [-9.45, 9.45, 13.85], [-9.45, 9.45, 17.19], [-7.08, 11.81, 17.19], [-7.07, 11.82, 20.54], [-9.43, 9.46, 20.47], [-9.37, 9.52, 23.77], [-7.0, 11.89, 23.8], [-11.8, 11.81, 7.29], [-9.44, 14.17, 7.16], [-9.44, 14.17, 10.5], [-11.8, 11.81, 10.55], [-11.81, 11.81, 13.85], [-9.45, 14.17, 13.85], [-9.45, 14.17, 17.19], [-11.81, 11.81, 17.19], [-7.12, 16.49, 20.56], [-9.49, 14.14, 20.53], [-9.57, 14.03, 23.88], [-7.24, 16.41, 23.9], [-2.36, 7.09, 7.29], [-4.72, 4.73, 7.16], [-4.72, 4.73, 10.5], [-2.36, 7.09, 10.55], [-2.36, 7.08, 13.85], [-4.72, 4.72, 13.85], [-4.72, 4.72, 17.19], [-2.36, 7.08, 17.19], [-2.31, 7.13, 20.56], [-4.68, 4.78, 20.52], [-4.56, 4.88, 23.86], [-2.17, 7.21, 23.89], [-7.08, 7.09, 7.29], [-4.72, 9.45, 7.16], [-4.72, 9.45, 10.5], [-7.08, 7.09, 10.55], [-7.08, 7.08, 13.85], [-4.72, 9.45, 13.85], [-4.72, 9.45, 17.19], [-7.08, 7.08, 17.19], [-2.4, 11.77, 20.56], [-4.75, 9.4, 20.53], [-4.86, 9.32, 23.88], [-2.49, 11.66, 23.9], [-11.8, 16.53, 7.29], [-14.16, 14.17, 7.16], [-14.16, 14.17, 10.5], [2.36, 2.37, 10.55], [2.36, 2.36, 13.85], [0.0, 0.0, 13.85], [0.0, 0.0, 17.19], [2.36, 2.36, 17.19], [-11.76, 16.58, 20.56], [-14.12, 14.21, 20.52], [0.15, 0.15, 23.85], [2.48, 2.55, 23.89], [-2.36, 2.36, 7.29], [0.0, 4.73, 7.16], [0.01, 4.73, 10.5], [-2.36, 2.37, 10.55], [-2.36, 2.36, 13.85], [0.0, 4.72, 13.85], [0.0, 4.72, 17.19], [-2.36, 2.36, 17.19], [2.32, 7.04, 20.44], [-0.05, 4.67, 20.47], [-0.22, 4.5, 23.76], [2.11, 6.83, 23.6], [-5.56, 13.34, 48.84], [0.08, 1.38, 47.68], [-10.47, 11.89, 47.69], [-10.88, 17.11, 47.85], [-8.93, 15.11, 47.81], [-6.98, 11.96, 46.9], [-11.8, 14.18, 45.37], [-8.4, 14.1, 44.39], [2.26, 3.43, 44.41], [-9.94, 10.94, 44.4], [-7.99, 8.96, 44.37], [-8.52, 17.5, 43.45], [-6.18, 12.7, 41.94], [-0.43, 0.78, 40.99], [-11.04, 11.4, 41.01], [-11.45, 16.51, 41.01], [-9.48, 14.57, 40.98], [-7.65, 11.28, 40.05], [-12.39, 13.58, 38.55], [-9.01, 13.46, 37.59], [1.64, 2.82, 37.61], [-5.85, 15.02, 37.61], [-3.88, 13.08, 37.59], [-9.14, 16.88, 36.65], [-6.8, 12.09, 35.15], [3.67, 4.89, 34.19], [-6.93, 15.51, 34.22], [-12.06, 15.89, 34.22], [-10.09, 13.96, 34.19], [-8.26, 10.67, 33.25], [-8.29, 17.68, 31.75], [-9.49, 12.89, 30.77], [1.0, 2.13, 30.86], [-6.37, 14.5, 30.8], [-4.42, 12.52, 30.78], [-9.73, 16.22, 29.87], [-7.17, 11.74, 28.22], [2.73, 3.93, 27.41], [-7.41, 15.48, 27.43], [-13.06, 14.93, 27.25], [-10.48, 13.79, 27.31], [-8.93, 9.99, 26.99], [1.52, 6.26, 48.84], [-7.0, 8.47, 47.68], [-3.39, 4.81, 47.69], [-3.79, 10.03, 47.85], [-1.85, 8.03, 47.81], [0.1, 4.87, 46.9], [-4.72, 7.09, 45.37], [-1.31, 7.01, 44.39], [-4.83, 10.51, 44.41], [-2.85, 3.85, 44.4], [-0.91, 1.88, 44.37], [-1.44, 10.41, 43.45], [0.9, 5.62, 41.94], [-7.52, 7.87, 40.99], [-3.95, 4.31, 41.01], [-4.36, 9.42, 41.01], [-2.39, 7.49, 40.98], [-0.57, 4.2, 40.05], [-5.31, 6.49, 38.55], [-1.92, 6.38, 37.59], [-5.44, 9.91, 37.61], [1.23, 7.94, 37.61], [3.2, 6.0, 37.59], [-2.05, 9.8, 36.65], [0.29, 5.0, 35.15], [-3.41, 11.97, 34.19], [0.15, 8.42, 34.22], [-4.98, 8.81, 34.22], [-3.01, 6.87, 34.19], [-1.18, 3.58, 33.25], [-1.2, 10.6, 31.75], [-2.6, 5.76, 30.84], [-6.03, 9.41, 30.78], [0.62, 7.32, 30.81], [2.57, 5.33, 30.79], [-2.69, 9.19, 29.86], [-0.41, 4.32, 28.63], [-3.47, 11.5, 27.42], [-0.76, 7.48, 27.43], [-5.16, 8.42, 27.31], [-3.95, 5.87, 27.26], [-1.74, 2.99, 26.53]], "relaxed_positions_A": [[-7.08, 11.81, 7.29], [-9.44, 9.45, 7.16], [-9.44, 9.45, 10.5], [-7.08, 11.81, 10.55], [-7.08, 11.81, 13.85], [-9.45, 9.45, 13.85], [-9.45, 9.45, 17.19], [-7.08, 11.81, 17.19], [-7.06, 11.83, 20.54], [-9.42, 9.47, 20.49], [-9.38, 9.52, 23.77], [-7.0, 11.89, 23.86], [-11.8, 11.81, 7.29], [-9.44, 14.17, 7.16], [-9.44, 14.17, 10.5], [-11.8, 11.81, 10.55], [-11.81, 11.81, 13.85], [-9.45, 14.17, 13.85], [-9.45, 14.17, 17.19], [-11.81, 11.81, 17.19], [-7.12, 16.5, 20.54], [-9.49, 14.14, 20.55], [-9.56, 14.04, 23.87], [-7.22, 16.43, 23.93], [-2.36, 7.09, 7.29], [-4.72, 4.73, 7.16], [-4.72, 4.73, 10.5], [-2.36, 7.09, 10.55], [-2.36, 7.08, 13.85], [-4.72, 4.72, 13.85], [-4.72, 4.72, 17.19], [-2.36, 7.08, 17.19], [-2.31, 7.13, 20.54], [-4.68, 4.78, 20.53], [-4.57, 4.87, 23.84], [-2.18, 7.21, 23.92], [-7.08, 7.09, 7.29], [-4.72, 9.45, 7.16], [-4.72, 9.45, 10.5], [-7.08, 7.09, 10.55], [-7.08, 7.08, 13.85], [-4.72, 9.45, 13.85], [-4.72, 9.45, 17.19], [-7.08, 7.08, 17.19], [-2.4, 11.77, 20.54], [-4.75, 9.4, 20.55], [-4.85, 9.33, 23.86], [-2.47, 11.67, 23.93], [-11.8, 16.53, 7.29], [-14.16, 14.17, 7.16], [-14.16, 14.17, 10.5], [2.36, 2.37, 10.55], [2.36, 2.36, 13.85], [0.0, 0.0, 13.85], [0.0, 0.0, 17.19], [2.36, 2.36, 17.19], [-11.76, 16.58, 20.54], [-14.12, 14.21, 20.53], [0.14, 0.15, 23.83], [2.48, 2.54, 23.92], [-2.36, 2.36, 7.29], [0.0, 4.73, 7.16], [0.01, 4.73, 10.5], [-2.36, 2.37, 10.55], [-2.36, 2.36, 13.85], [0.0, 4.72, 13.85], [0.0, 4.72, 17.19], [-2.36, 2.36, 17.19], [2.32, 7.04, 20.43], [-0.05, 4.67, 20.49], [-0.23, 4.49, 23.75], [2.1, 6.82, 23.63], [-5.55, 13.35, 48.84], [0.09, 1.4, 47.68], [-10.47, 11.9, 47.69], [-10.87, 17.12, 47.85], [-8.93, 15.12, 47.81], [-6.98, 11.97, 46.9], [-11.79, 14.19, 45.37], [-8.39, 14.11, 44.39], [2.26, 3.44, 44.41], [-9.93, 10.95, 44.4], [-7.99, 8.97, 44.37], [-8.52, 17.51, 43.45], [-6.18, 12.71, 41.94], [-0.43, 0.79, 40.98], [-11.03, 11.41, 41.01], [-11.44, 16.52, 41.01], [-9.47, 14.58, 40.98], [-7.64, 11.3, 40.05], [-12.39, 13.59, 38.54], [-9.0, 13.47, 37.59], [1.65, 2.84, 37.61], [-5.85, 15.03, 37.61], [-3.87, 13.1, 37.59], [-9.13, 16.89, 36.65], [-6.79, 12.1, 35.15], [3.68, 4.9, 34.19], [-6.92, 15.52, 34.21], [-12.06, 15.9, 34.22], [-10.09, 13.97, 34.19], [-8.26, 10.68, 33.25], [-8.28, 17.7, 31.75], [-9.48, 12.88, 30.77], [1.01, 2.14, 30.86], [-6.37, 14.51, 30.83], [-4.41, 12.52, 30.8], [-9.73, 16.21, 29.87], [-7.15, 11.76, 28.24], [2.71, 3.92, 27.39], [-7.41, 15.49, 27.43], [-13.06, 14.91, 27.27], [-10.49, 13.78, 27.33], [-8.91, 10.01, 27.03], [1.53, 6.27, 48.84], [-7.0, 8.48, 47.68], [-3.38, 4.82, 47.69], [-3.79, 10.04, 47.85], [-1.84, 8.04, 47.81], [0.11, 4.88, 46.9], [-4.71, 7.11, 45.37], [-1.31, 7.02, 44.39], [-4.82, 10.52, 44.41], [-2.85, 3.86, 44.4], [-0.9, 1.89, 44.37], [-1.43, 10.42, 43.45], [0.91, 5.63, 41.94], [-7.51, 7.88, 40.98], [-3.95, 4.32, 41.01], [-4.36, 9.43, 41.01], [-2.39, 7.5, 40.98], [-0.56, 4.21, 40.05], [-5.3, 6.5, 38.54], [-1.92, 6.39, 37.59], [-5.44, 9.92, 37.61], [1.24, 7.95, 37.61], [3.21, 6.01, 37.59], [-2.05, 9.81, 36.65], [0.29, 5.02, 35.15], [-3.4, 11.99, 34.19], [0.16, 8.43, 34.21], [-4.97, 8.82, 34.22], [-3.0, 6.88, 34.19], [-1.17, 3.6, 33.25], [-1.19, 10.61, 31.75], [-2.6, 5.76, 30.84], [-6.04, 9.42, 30.78], [0.62, 7.32, 30.81], [2.58, 5.34, 30.79], [-2.7, 9.19, 29.86], [-0.41, 4.33, 28.67], [-3.45, 11.5, 27.42], [-0.79, 7.46, 27.4], [-5.15, 8.42, 27.34], [-3.98, 5.86, 27.27], [-1.74, 2.99, 26.55]], "largest_force_eV_per_A": 0.05}, "run_times": ["structure search with the learned potential PET-MAD and D3 (156 atoms): 167 s on 16 vCPUs (AMD EPYC).", "r²SCAN+rVV10 potentials and edges of a bulk crystal in our DFT code, 2 runs (2 to 6 atoms): 7 to 13 s each on 16 vCPUs (AMD EPYC, Intel Xeon).", "HSE06 band edges of a bulk crystal in our DFT code, 2 runs (2 to 6 atoms): 7 to 25 s each on 16 vCPUs (AMD EPYC).", "r²SCAN+rVV10 relaxation of a slab in our DFT code, 3 runs (72 to 156 atoms): 65 to 1,494 s each on 16 vCPUs (AMD EPYC).", "r²SCAN+rVV10 single point of a slab in our DFT code, 3 runs (72 to 156 atoms): 105 to 833 s each on 16 vCPUs (AMD EPYC, Intel Xeon)."]}